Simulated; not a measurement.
{"series": "A film of wurtzite Al₀.₆₇Sc₀.₃₃N (0001), 8 cation planes thick, at the polar bulk's lattice, between W(110) electrodes, polarised upwards, with one N moved from the film's outermost layer into the electrode", "what_changes": "the defect's depth, from the bottom", "about": "These values are gathered from the members' own records, and the series may have further members that aren't given here. A pair of members is compared in the methods that have both. The methods disagree on it if two put it in opposite orders, each by more than any stated margin, and it's otherwise too close to tell if one is within that margin. Signs are counted likewise. A percentage is null where the mean size is within the margin. Agreement between methods doesn't show that they're right.", "quantities": [{"quantity": "the energy to make the defect, in eV", "methods_and_checks": ["Each is a shorted, periodic stack at 0 K, relaxed in r²SCAN+rVV10 in VASP from one domain, with interfaces that the learned potential PET-MAD proposed. The other methods are single points on that structure. The electrodes are strained onto the film, by amounts and in cells that can differ between members. An alloy is one ordered arrangement. A stack with an electrode of pure Fe, Co or Ni has collinear spin, and any other has no spin, even if it's magnetic. A defect can trade electrons with the electrodes, and a charged one is then a sheet of charge, which can cost more than a dilute one would. These energies have no measured values to be checked against. Faces of nearly the same energy can have very different barriers, and the search can miss a lower one. Between HfO₂, Hf₀.₅Zr₀.₅O₂ and ZrO₂ on one electrode, beyond the usual shift between those films, 30% of the barriers differed by over 0.25 eV (14% of their mean), and the worst by 2.5 eV, which can reverse the change on switching. So such a difference may come from the face that was found, and not from the film or electrode."], "members": [{"member": "at the bottom face", "note": "There is one in 83 Å², and the emptied site is -0.4 Å above the bottom cation plane and the atom is -3.5 Å above the bottom cation plane. It has doubts on a distorted electrode.", "r²SCAN+rVV10": 2.08, "PBEsol": 1.69, "LDA": 1.6, "RPBE": 2.18}, {"member": "at the top face", "note": "There is one in 83 Å², and the emptied site is 16.9 Å above the bottom cation plane and the atom is 21.0 Å above the bottom cation plane. It has doubts on a distorted electrode.", "r²SCAN+rVV10": 2.53, "PBEsol": 1.9, "LDA": 1.83, "RPBE": 2.27}], "agreement": {"margin": 0.05, "all methods": {"on_each_member's_sign": {"agree": 2, "disagree": 0}, "on_each_pair's_order": {"agree": 1, "disagree": 0}}, "PBEsol against r²SCAN+rVV10": {"on_each_member's_sign": {"agree": 2, "disagree": 0}, "on_each_pair's_order": {"agree": 1, "disagree": 0}, "mean_difference": -0.51, "mean_absolute_difference_as_percent_of_the_mean_size": 22.1, "mean_absolute_difference_in_changes_between_members_as_percent_of_their_mean_size": 53.3}, "LDA against r²SCAN+rVV10": {"on_each_member's_sign": {"agree": 2, "disagree": 0}, "on_each_pair's_order": {"agree": 1, "disagree": 0}, "mean_difference": -0.59, "mean_absolute_difference_as_percent_of_the_mean_size": 25.6, "mean_absolute_difference_in_changes_between_members_as_percent_of_their_mean_size": 48.9}, "RPBE against r²SCAN+rVV10": {"on_each_member's_sign": {"agree": 2, "disagree": 0}, "on_each_pair's_order": {"agree": 1, "disagree": 0}, "mean_difference": -0.08, "mean_absolute_difference_as_percent_of_the_mean_size": 7.8, "mean_absolute_difference_in_changes_between_members_as_percent_of_their_mean_size": 80.0}}}]}